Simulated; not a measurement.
{"formula": "Zr6AlSe2", "space_group": "Pnnm", "property": "orbital make-up of the electronic states", "method": {"name": "r²SCAN, with Löwdin's projections of the states", "program": "our DFT code", "known_error": "In our tests on 61 crystals, our DFT code and VASP agreed within 0.05 eV on a centre and 1 point on a share nine times in ten, but another choice of orbitals often changes a share by 10 to 60% of itself, and typically moves a centre by 0.1 eV, or by 0.3 for an early metal's d and 0.7 for a metal's p."}, "notes": ["Our DFT code projects the states on free atoms' orbitals, made orthogonal by Löwdin's method, and our own script averages over energy, so counts and shares are approximate.", "A shell's centre is the mean energy of the middle 80% of its filled states, over all its element's atoms, and its marks are the means around their 10% and 90% points. Its count includes its share of the bonds, so a formally empty shell has one too.", "Energies are from the Fermi level, and states are counted down to −17 eV. A shell may have gaps between its marks, so its centre is a mean and needn't be a level. Weight in a distant band can pull a mark far out, and the centre too.", "Densities of states are of both spins, and are converged to about 5%, except beside narrow peaks and in dips. Those at the Fermi level are averaged over about 0.1 eV, so beside a steep edge they take in its tail.", "The rest of the states lies in shells that aren't named, such as most elements' outer s, or in no orbital, as between the atoms. Most metals' empty p shells aren't projected on, so their neighbours' counts and shares take in part of that weight.", "These states are calculated without spin–orbit coupling, which would split Se 4p."], "structure": {"cell": {"a": 12.842, "b": 15.711, "c": 3.716}, "sites": [["Zr", "4g", 0.026, 0.1067, 0], ["Zr", "4g", 0.082, 0.5736, 0], ["Zr", "4g", 0.3141, 0.7089, 0], ["Zr", "4g", 0.3511, 0.4773, 0], ["Zr", "4g", 0.3845, 0.9196, 0], ["Zr", "4g", 0.4029, 0.2433, 0], ["Al", "4g", 0.2556, 0.0869, 0], ["Se", "4g", 0.059, 0.2892, 0], ["Se", "4g", 0.189, 0.8498, 0]], "relaxed_in": "r²SCAN", "starting_structure": "a guess, made by putting other elements into another crystal's structure, and relaxing or resizing it with learned potentials"}, "values": {"filled_shells": {"Zr 4d": {"electrons_per_atom": 3.1, "centre_eV": -1.61, "lower_mark_eV": -5.4, "upper_mark_eV": -0.3}, "Al 3p": {"electrons_per_atom": 2.4, "centre_eV": -1.9, "lower_mark_eV": -3.7, "upper_mark_eV": -0.6}, "Se 4p": {"electrons_per_atom": 4.4, "centre_eV": -5.38, "lower_mark_eV": -6.5, "upper_mark_eV": -3.7}}, "states_at_the_fermi_level_per_eV_per_atom": 0.63, "mean_states_per_eV_per_atom_in_ranges_from_the_fermi_level": {"−1.5 to 0 eV": 1.01, "−0.3 to 0 eV": 0.83, "0 to 0.3 eV": 0.67, "0 to 1.5 eV": 0.59}, "shares_at_the_fermi_level_percent": {"Zr 4d": 89, "Al 3p": 3, "Se 4p": 2, "the rest": 6}, "states_at_the_fermi_level_per_eV_per_atom_of_its_element": {"Zr 4d": 0.84, "Al 3p": 0.17, "Se 4p": 0.05}}, "ground_state": {"method": "r²SCAN", "program": "our DFT code", "energy_above_hull_meV_per_atom": 0, "magnetic_order": "none"}, "notes_on_the_results": {"notes": ["Within 1.5 eV of the Fermi level the density of states, per eV and atom and averaged over about 0.1 eV, is highest (1.28) at −1.10 eV. It stays above half of that from −2.08 to −0.03 eV, which reaches beyond those 1.5 eV. Within 1.5 eV of the Fermi level it is lowest (0.44) at +0.85 eV."]}, "run_times": {"this_property": ["Our DFT code, r²SCAN single point with density of states (36 atoms, 90 k-points, 450-point k-mesh for the density of states): 1.9 min on 16 vCPUs (AMD EPYC)."]}}